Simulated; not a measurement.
{"material": "amorphous Al₄₉Si₂₉Mg₁₇Ti₅ oxide", "family": "silicate, aluminate and oxynitride glasses", "design": {"Al": 49, "Mg": 17, "Sr": 0, "La": 0, "Y": 0, "Sc": 0, "Ta": 0, "Ti": 5, "nitrogen": 0}, "nominal_atomic_percent": {"Al": 18.96, "Si": 11.22, "Mg": 6.58, "Ti": 1.93, "O": 61.31}, "method": "One small cell of this glass, which a learned potential quenched from the melt. r²SCAN in the DFT code relaxed the atoms without spin, in a cell whose volume the potential had set, and HSE06 was run on the result. A gap lies between a cell's highest filled and lowest empty levels at Γ, so tail and defect states count. The formation energy is from the elements' crystals and O₂ and N₂ molecules, with no correction. The quench is many orders of magnitude faster than any real melt's, and the glass has no hydrogen or pores, so a deposited film may be denser or lighter. This composition may crystallise or unmix when it is really melted.", "check_against_measurements": "None of these values has been checked against measurements.", "atoms_in_the_cell": {"Al": 16, "Mg": 5, "O": 51, "Si": 9, "Ti": 2}, "shows_crystalline_order": false, "formation_energy_ev_per_atom": -3.03, "r2scan_gap_ev": 3.507, "hse06_gap_ev": 4.904, "relaxation": {"converged": true, "steps": 6, "energy_change_ev": -0.08, "largest_force_left_ev_per_angstrom": 0.059}, "structure_from_the_learned_potential": {"cubic_cell_side_angstrom": 10.183, "positions_angstrom": {"Al": [[2.483, 6.317, 2.265], [9.807, 6.612, 1.652], [7.239, 2.693, 7.36], [6.815, 7.767, 1.733], [4.925, 7.246, 9.988], [1.138, 5.089, 6.898], [0.207, 3.727, 1.347], [0.189, 2.529, 6.599], [5.607, 1.211, 2.642], [5.882, 9.142, 4.257], [2.838, 9.772, 2.841], [0.508, 8.383, 3.785], [2.195, 0.102, 7.804], [2.768, 1.249, 5.513], [2.265, 3.999, 9.153], [4.57, 8.772, 7.162]], "Mg": [[6.017, 6.43, 4.91], [6.341, 0.026, 9.686], [9.252, 5.527, 4.874], [7.907, 0.905, 4.75], [9.568, 9.436, 0.835]], "O": [[5.522, 6.337, 8.593], [1.201, 3.524, 7.853], [6.213, 9.135, 7.888], [6.268, 7.67, 3.377], [0.001, 4.113, 5.817], [9.356, 3.023, 0.072], [3.973, 3.756, 9.316], [6.723, 3.803, 0.224], [6.948, 2.463, 5.625], [5.329, 1.383, 0.902], [0.462, 0.792, 9.774], [8.917, 8.751, 7.49], [0.489, 8.799, 5.456], [3.198, 2.846, 5.009], [4.447, 10.15, 3.448], [1.061, 5.366, 1.628], [2.339, 0.441, 1.429], [1.302, 8.704, 7.976], [0.106, 6.558, 6.732], [1.765, 2.976, 0.396], [7.26, 6.911, 6.729], [0.701, 7.76, 0.458], [3.19, 5.232, 3.441], [10.097, 9.911, 2.914], [2.904, 0.989, 9.129], [9.733, 1.537, 4.949], [8.013, 5.878, 9.217], [9.925, 6.848, 3.467], [0.303, 2.448, 2.586], [6.888, 0.215, 3.268], [8.934, 2.044, 7.803], [2.159, 8.095, 3.003], [8.81, 5.104, 1.405], [1.863, 5.734, 8.749], [5.034, 8.126, 5.6], [7.291, 9.394, 5.525], [5.083, 4.596, 5.121], [1.419, 1.231, 6.691], [3.363, 6.836, 0.719], [5.88, 2.811, 3.308], [6.168, 1.841, 8.464], [5.799, 8.615, 0.544], [3.554, 10.168, 6.609], [2.647, 5.255, 6.024], [3.74, 8.187, 8.703], [8.52, 7.881, 1.415], [1.94, 0.673, 4.024], [6.978, 4.384, 7.388], [7.426, 4.892, 4.442], [6.302, 6.193, 1.026], [8.237, 0.498, 10.001]], "Si": [[6.914, 5.844, 7.999], [0.156, 8.169, 6.885], [1.942, 1.332, 0.178], [7.48, 5.206, 0.452], [6.379, 3.658, 4.583], [3.417, 4.459, 4.866], [7.404, 8.581, 6.914], [0.389, 1.198, 3.579], [9.219, 1.657, 9.464]], "Ti": [[5.361, 2.764, 9.839], [2.091, 7.384, 9.474]]}}, "structure_relaxed_by_dft": {"cubic_cell_side_angstrom": 10.183, "positions_angstrom": {"Al": [[2.498, 6.319, 2.28], [9.805, 6.613, 1.646], [7.232, 2.698, 7.361], [6.827, 7.769, 1.727], [4.943, 7.255, 9.985], [1.115, 5.074, 6.88], [0.217, 3.722, 1.333], [0.176, 2.529, 6.595], [5.61, 1.23, 2.636], [5.885, 9.138, 4.245], [2.836, 9.785, 2.849], [0.503, 8.388, 3.785], [2.193, 0.092, 7.794], [2.762, 1.258, 5.518], [2.297, 3.975, 9.14], [4.57, 8.751, 7.151]], "Mg": [[6.017, 6.432, 4.895], [6.323, 0.037, 9.679], [9.243, 5.487, 4.811], [7.912, 0.89, 4.761], [9.569, 9.443, 0.834]], "O": [[5.52, 6.341, 8.594], [1.206, 3.535, 7.849], [6.22, 9.13, 7.884], [6.289, 7.673, 3.373], [10.17, 4.106, 5.805], [9.376, 3.029, 0.048], [4.0, 3.747, 9.308], [6.734, 3.808, 0.229], [6.948, 2.462, 5.622], [5.331, 1.392, 0.893], [0.449, 0.786, 9.779], [8.923, 8.74, 7.498], [0.474, 8.793, 5.456], [3.18, 2.855, 5.016], [4.45, 10.163, 3.435], [1.068, 5.371, 1.634], [2.332, 0.427, 1.421], [1.316, 8.687, 7.969], [0.108, 6.55, 6.736], [1.776, 2.964, 0.392], [7.26, 6.906, 6.73], [0.732, 7.76, 0.478], [3.193, 5.241, 3.457], [10.08, 9.914, 2.905], [2.896, 0.974, 9.119], [9.729, 1.538, 4.94], [8.013, 5.875, 9.228], [9.927, 6.852, 3.461], [0.292, 2.448, 2.584], [6.877, 0.227, 3.279], [8.928, 2.044, 7.804], [2.159, 8.107, 3.012], [8.806, 5.108, 1.424], [1.878, 5.729, 8.809], [5.024, 8.124, 5.579], [7.309, 9.366, 5.518], [5.075, 4.604, 5.142], [1.411, 1.234, 6.7], [3.369, 6.858, 0.728], [5.858, 2.826, 3.316], [6.174, 1.834, 8.466], [5.805, 8.63, 0.552], [3.551, 10.166, 6.606], [2.627, 5.262, 6.029], [3.751, 8.2, 8.706], [8.529, 7.885, 1.394], [1.925, 0.669, 4.036], [6.97, 4.385, 7.4], [7.408, 4.897, 4.426], [6.306, 6.205, 1.026], [8.217, 0.505, 10.018]], "Si": [[6.919, 5.848, 8.01], [0.157, 8.157, 6.887], [1.934, 1.324, 0.172], [7.481, 5.215, 0.464], [6.364, 3.667, 4.589], [3.415, 4.468, 4.881], [7.413, 8.57, 6.917], [0.378, 1.193, 3.576], [9.209, 1.653, 9.466]], "Ti": [[5.387, 2.775, 9.844], [2.101, 7.375, 9.496]]}}, "run_times": ["a learned potential's quench at 7 K/ps in LAMMPS, 4 melts to a run, 4 runs (400 to 401 atoms): 4,846 to 5,487 s each on 4 vCPUs (AMD EPYC).", "a learned potential's quench of 6 small cells in LAMMPS (83 atoms): 226 s on 4 vCPUs (AMD EPYC).", "r²SCAN relaxation, 6 runs (78 to 83 atoms): 17 to 71 s each on 16 vCPUs (AMD EPYC, Intel Xeon).", "r²SCAN single point, 6 runs (78 to 83 atoms): 6 to 22 s each on 16 vCPUs (AMD EPYC, Intel Xeon).", "HSE06 single point, 6 runs (78 to 83 atoms): 13 to 28 s each on 16 vCPUs (AMD EPYC, Intel Xeon)."]}